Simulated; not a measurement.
{"material": "Fm-3m NaF(100) on F-43m HoAuSn(110)", "family": "junctions of semiconductors and insulators", "design": {"substrate": "HoAuSn", "film": "NaF", "fit": 1}, "method": "One abrupt interface between two stoichiometric slabs in vacuum, at 0 K, with the film strained to the substrate. Indices are on the axes of each space group's standard setting. Each crystal was relaxed beforehand in r²SCAN+rVV10 in VASP. The learned potential PET-MAD ranked its faces and endings, and with D3 chose the arrangement, and but for magnetic metals and some other magnets set the film's thinning and inner displacements and each slab's far face, which DFT holds as they are. r²SCAN+rVV10 in our DFT code (PAW, 480 eV, dipole correction) relaxed up to 6 Å on each side of the interface, and the same atoms of each slab alone, for up to three pairs of endings. The values are those of the pair with the highest work of separation less the cost of its two cuts, which is the potential's less what the bare slabs gain in DFT. Band edges are those of the unstrained bulk crystals in HSE06, plus any spin–orbit shift from r²SCAN in VASP, lined up by the atoms' potentials in each slab's middle, and followed to the interface along any field there.", "check_against_measurements": {"summary": "The valence offsets were compared with published measurements on 103 pairs, whatever face was measured, and the conduction offsets on 40, many of them derived from measured gaps. They were 0.91 and 0.93 eV off (root mean square). Half of the valence offsets were within 0.38 eV, but 19 missed by over 1 eV, and the worst by 3.9 eV. Sorted afterwards, those with a face that is said to be made neutral by a partly filled plane, or with a warning of a field, did no better than predicting no change, and those with a gap of over 6 eV were about 1.2 eV off. The work and the dipole are unchecked. About a fifth of the library was added after this comparison: most of its magnets, ordered alloys and semimetals, every crystal of over 24 atoms, and those with Pr, Nd or a noble gas.", "properties": {"valence offset": {"bar": "missed, with a mean error in a change of 0.92 eV, against a bar of 0.35 and 1.76 for predicting no change", "least_change_taken_as_resolved": "0.95 eV"}, "conduction offset": {"bar": "missed, with a mean error in a change of 0.70 eV, against a bar of 0.35 and 1.42 for predicting no change", "least_change_taken_as_resolved": "0.95 eV"}}}, "known_limit": "Where our DFT code holds a lanthanide's 4f shell in the core, it uses pslibrary's PAW files with an added f projector. That projector was set by agreement with VASP, so a repeat in VASP isn't wholly independent. Our DFT code often warns that a k-mesh, which is shifted off Γ, lacks the crystal's symmetry. For 107 bulk crystals with that warning, the HSE06 gaps were within 0.1 eV of VASP's. Its effect on the slabs is untested.", "warnings": ["The 4f electrons of Ho are held in the core, as for a trivalent atom, by pslibrary's PAW files with an added f projector that was set by agreement with VASP.", "Nothing tests how far the two crystals would react in time, or whether this interface could be grown. Other faces, endings or oxygen contents can give very different values."], "caution": "Some of these results are doubtful; see the notes after them.", "substrate": {"formula": "HoAuSn", "space_group": "F-43m", "lattice_lengths_A": [6.638, 6.638, 6.638], "face": "(110)", "cells_in_the_ending": 1, "outer_planes_before_relaxing": "HoAuSn, HoAuSn at 2.3 Å", "on_the_relaxed_bare_face": "each element's outermost atom lies at a depth of 0.0 Å for Sn, 0.2 Å for Ho and 0.3 Å for Au", "hse06_gap_eV": 0.04, "r2scan_rvv10_gap_without_spin_orbit_coupling_eV": 0.12, "spin_orbit_coupling_included": true, "bare_ionisation_energy_eV": 3.96, "bare_electron_affinity_eV": 3.92}, "film": {"formula": "NaF", "space_group": "Fm-3m", "lattice_lengths_A": [4.546, 4.546, 4.546], "face": "(100)", "cells_in_the_ending": 1, "outer_planes_before_relaxing": "NaF, NaF at 2.3 Å", "on_the_relaxed_bare_face": "each element's outermost atom lies at a depth of 0.0 Å for F and 0.0 Å for Na", "note": "The lattice lengths are the unstrained crystal's, and the bare levels the strained film's.", "hse06_gap_eV": 8.84, "r2scan_rvv10_gap_without_spin_orbit_coupling_eV": 7.39, "spin_orbit_coupling_included": false, "bare_ionisation_energy_eV": 8.34, "bare_electron_affinity_eV": -0.49}, "fit": "6 cells of NaF(100) on 2 of HoAuSn(110), with [011] along [001], in 62.3 Å² and 156 atoms; the film is strained by +3.2% and −2.6% in the plane and +0.1% along its normal", "values": {"valence_offset_eV": -6.98, "conduction_offset_eV": 1.82, "work_of_separation_J_per_m2": 0.71, "shortest_distance_across_A": 2.23, "interface_dipole_eV": -2.59, "alignment": "straddling (type I), with the lower conduction edge in HoAuSn and the higher valence edge in HoAuSn"}, "standard_errors": {}, "definitions": {"valence_offset_eV": "The film's valence edge less the substrate's.", "conduction_offset_eV": "The film's conduction edge less the substrate's.", "work_of_separation_J_per_m2": "The energy to part the interface into two relaxed slabs, with the film still strained.", "shortest_distance_across_A": "The shortest distance between an atom of the substrate and one of the film.", "interface_dipole_eV": "How far joining raises the film's levels against the substrate's, from where a common vacuum level puts them."}, "search": ["the learned potential PET-MAD, with D3's dispersion, relaxed 32 placings, and has a work of separation of 0.94 J/m² for this one", "HoAuSn ends, before relaxing and in one cell of its face, in HoAuSn, HoAuSn at 2.3 Å", "NaF ends, before relaxing and in one cell of its face, in NaF, NaF at 2.3 Å", "the potential has no spin, and was given Y in place of Ho"], "other_endings": [], "bonding": "shortest distance across 2.23 Å (F–Ho, the film's atom first); contacts within 1.17 times their covalent radii and 0.7 Å of both atoms' shortest: F–Ho 4.8 per nm² at 2.23–2.35 Å, Na–Au 3.2 per nm² at 3.08–3.09 Å, Na–Sn 6.4 per nm² at 3.27–3.37 Å", "structure": {"cell_A": [[0.0, 6.638, 0.0], [-9.387, 0.0, 0.0], [0.0, 0.0, 53.76]], "symbols": "Ho Au Sn Ho Au Sn Ho Au Sn Ho Au Sn Ho Au Sn Ho Au Sn Ho Au Sn Ho Au Sn Ho Au Sn Ho Au Sn Ho Au Sn Ho Au Sn Ho Au Sn Ho Au Sn Ho Au Sn Ho Au Sn Ho Au Sn Ho Au Sn Ho Au Sn Ho Au Sn Na F Na F Na F Na F Na F Na F Na F Na F Na F Na F Na F Na F Na F Na F Na F Na F Na F Na F Na F Na F Na F Na F Na F Na F Na F Na F Na F Na F Na F Na F Na F Na F Na F Na F Na F Na F Na F Na F Na F Na F Na F Na F Na F Na F Na F Na F Na F Na F", "substrate_atoms": 60, "positions_from_the_learned_potential_A": [[-2.35, 3.34, 6.87], [-4.69, 1.53, 6.85], [-2.35, 6.6, 6.67], [-4.69, 0.02, 9.19], [-2.35, 5.0, 9.22], [-4.69, 3.35, 9.2], [-2.35, 3.32, 11.59], [-4.69, 1.66, 11.59], [-2.35, 0.0, 11.59], [-4.69, 0.0, 13.93], [-2.35, 4.98, 13.93], [-4.69, 3.32, 13.93], [-2.35, 3.32, 16.28], [-4.69, 1.66, 16.28], [-2.35, 0.0, 16.28], [-4.69, 0.0, 18.63], [-2.35, 4.98, 18.63], [-4.69, 3.32, 18.63], [-2.35, 3.32, 20.97], [-4.69, 1.66, 20.97], [-2.35, 0.0, 20.97], [-4.69, 0.0, 23.32], [-2.35, 4.98, 23.32], [-4.69, 3.32, 23.32], [-2.33, 3.29, 25.65], [-4.69, 1.64, 25.68], [-2.33, 0.02, 25.73], [-4.69, 0.02, 28.12], [-2.33, 4.88, 27.93], [-4.69, 3.28, 28.07], [-7.04, 3.34, 6.87], [-0.0, 1.53, 6.85], [-7.04, 6.6, 6.67], [-9.39, 0.02, 9.19], [-7.04, 5.0, 9.22], [-0.0, 3.35, 9.2], [-7.04, 3.32, 11.59], [0.0, 1.66, 11.59], [-7.04, 0.0, 11.59], [0.0, 0.0, 13.93], [-7.04, 4.98, 13.93], [0.0, 3.32, 13.93], [-7.04, 3.32, 16.28], [0.0, 1.66, 16.28], [-7.04, 0.0, 16.28], [0.0, 0.0, 18.63], [-7.04, 4.98, 18.63], [0.0, 3.32, 18.63], [-7.04, 3.32, 20.97], [0.0, 1.66, 20.97], [-7.04, 0.0, 20.97], [0.0, 0.0, 23.32], [-7.04, 4.98, 23.32], [0.0, 3.32, 23.32], [-7.05, 3.29, 25.65], [-9.39, 1.6, 25.77], [-7.05, 0.02, 25.73], [-9.38, 0.12, 28.42], [-7.05, 4.87, 27.93], [-9.39, 3.33, 28.11], [-1.54, 0.15, 47.06], [-3.1, 5.13, 47.09], [-9.36, 1.81, 44.79], [-1.53, 0.15, 44.78], [-1.54, 0.15, 42.5], [-9.36, 5.13, 42.5], [-3.1, 5.13, 40.22], [-1.54, 0.15, 40.22], [-1.54, 0.15, 37.95], [-3.1, 1.81, 37.95], [-3.11, 5.13, 35.68], [-1.55, 0.15, 35.66], [-1.55, 0.16, 33.46], [-3.1, 5.2, 33.26], [-3.08, 5.03, 30.95], [-1.33, 0.18, 30.34], [-7.8, 0.15, 47.06], [-9.36, 5.13, 47.09], [-6.23, 1.81, 44.79], [-7.79, 0.15, 44.78], [-7.8, 0.15, 42.5], [-6.23, 5.13, 42.5], [-9.36, 5.13, 40.22], [-7.8, 0.15, 40.22], [-7.8, 0.15, 37.95], [-9.36, 1.81, 37.95], [-9.37, 5.13, 35.7], [-7.79, 0.15, 35.65], [-7.8, 0.16, 33.45], [-9.37, 5.18, 33.34], [-9.36, 4.98, 31.12], [-8.05, 0.17, 30.33], [-4.67, 0.15, 47.06], [-6.23, 5.13, 47.09], [-3.1, 1.81, 44.79], [-4.66, 0.15, 44.78], [-4.67, 0.15, 42.5], [-3.1, 5.13, 42.5], [-6.23, 5.13, 40.22], [-4.67, 0.15, 40.22], [-4.67, 0.15, 37.95], [-6.23, 1.81, 37.95], [-6.23, 5.13, 35.68], [-4.67, 0.15, 35.63], [-4.67, 0.16, 33.4], [-6.24, 5.2, 33.25], [-6.26, 5.01, 30.94], [-4.68, 0.12, 30.37], [-1.54, 3.47, 47.06], [-3.1, 1.81, 47.09], [-9.36, 5.13, 44.79], [-1.53, 3.47, 44.78], [-1.54, 3.47, 42.5], [-9.36, 1.81, 42.5], [-3.1, 1.81, 40.22], [-1.54, 3.47, 40.22], [-1.54, 3.47, 37.95], [-3.1, 5.13, 37.95], [-3.11, 1.81, 35.68], [-1.55, 3.47, 35.64], [-1.57, 3.47, 33.43], [-3.1, 1.74, 33.23], [-3.07, 1.95, 30.83], [-1.56, 3.48, 31.26], [-7.8, 3.47, 47.06], [-9.36, 1.81, 47.09], [-6.23, 5.13, 44.79], [-7.79, 3.47, 44.78], [-7.8, 3.47, 42.5], [-6.23, 1.81, 42.5], [-9.36, 1.81, 40.22], [-7.8, 3.47, 40.22], [-7.8, 3.47, 37.95], [-9.36, 5.13, 37.95], [-9.37, 1.81, 35.7], [-7.79, 3.47, 35.63], [-7.78, 3.47, 33.43], [-9.37, 1.76, 33.35], [-9.37, 1.97, 31.12], [-7.79, 3.47, 31.26], [-4.67, 3.47, 47.06], [-6.23, 1.81, 47.09], [-3.1, 5.13, 44.79], [-4.66, 3.47, 44.78], [-4.67, 3.47, 42.5], [-3.1, 1.81, 42.5], [-6.23, 1.81, 40.22], [-4.67, 3.47, 40.22], [-4.67, 3.47, 37.95], [-6.23, 5.13, 37.95], [-6.23, 1.8, 35.68], [-4.67, 3.47, 35.6], [-4.67, 3.46, 33.36], [-6.24, 1.74, 33.22], [-6.26, 1.95, 30.86], [-4.67, 3.49, 31.2]], "relaxed_positions_A": [[-2.35, 3.34, 6.87], [-4.69, 1.53, 6.85], [-2.35, 6.6, 6.67], [-4.69, 0.02, 9.19], [-2.35, 5.0, 9.22], [-4.69, 3.35, 9.2], [-2.35, 3.32, 11.59], [-4.69, 1.66, 11.59], [-2.35, 0.0, 11.59], [-4.69, 0.0, 13.93], [-2.35, 4.98, 13.93], [-4.69, 3.32, 13.93], [-2.35, 3.32, 16.28], [-4.69, 1.66, 16.28], [-2.35, 0.0, 16.28], [-4.69, 0.0, 18.63], [-2.35, 4.98, 18.63], [-4.69, 3.32, 18.63], [-2.35, 3.32, 20.97], [-4.69, 1.66, 20.97], [-2.35, 0.0, 20.97], [-4.69, 0.0, 23.32], [-2.35, 4.98, 23.32], [-4.69, 3.32, 23.32], [-2.34, 3.3, 25.65], [-4.69, 1.64, 25.62], [-2.32, 0.05, 25.69], [-4.69, -0.01, 28.03], [-2.31, 4.95, 27.85], [-4.69, 3.29, 28.0], [-7.04, 3.34, 6.87], [-0.0, 1.53, 6.85], [-7.04, 6.6, 6.67], [-9.39, 0.02, 9.19], [-7.04, 5.0, 9.22], [-0.0, 3.35, 9.2], [-7.04, 3.32, 11.59], [0.0, 1.66, 11.59], [-7.04, 0.0, 11.59], [0.0, 0.0, 13.93], [-7.04, 4.98, 13.93], [0.0, 3.32, 13.93], [-7.04, 3.32, 16.28], [0.0, 1.66, 16.28], [-7.04, 0.0, 16.28], [0.0, 0.0, 18.63], [-7.04, 4.98, 18.63], [0.0, 3.32, 18.63], [-7.04, 3.32, 20.97], [0.0, 1.66, 20.97], [-7.04, 0.0, 20.97], [0.0, 0.0, 23.32], [-7.04, 4.98, 23.32], [0.0, 3.32, 23.32], [-7.04, 3.3, 25.65], [-9.39, 1.62, 25.7], [-7.06, 0.05, 25.69], [-9.38, 0.11, 28.36], [-7.07, 4.95, 27.85], [-9.39, 3.32, 28.06], [-1.54, 0.16, 47.03], [-3.1, 5.14, 47.06], [-9.36, 1.82, 44.76], [-1.53, 0.16, 44.75], [-1.54, 0.16, 42.47], [-9.36, 5.14, 42.47], [-3.11, 5.14, 40.19], [-1.54, 0.16, 40.19], [-1.54, 0.16, 37.92], [-3.11, 1.82, 37.92], [-3.11, 5.15, 35.61], [-1.54, 0.16, 35.64], [-1.55, 0.17, 33.36], [-3.11, 5.21, 33.28], [-3.09, 5.02, 30.84], [-1.31, 0.16, 30.31], [-7.8, 0.16, 47.03], [-9.36, 5.14, 47.06], [-6.23, 1.82, 44.76], [-7.79, 0.16, 44.75], [-7.8, 0.16, 42.47], [-6.24, 5.14, 42.47], [-9.36, 5.14, 40.19], [-7.8, 0.16, 40.19], [-7.8, 0.16, 37.92], [-9.36, 1.82, 37.92], [-9.37, 5.14, 35.63], [-7.8, 0.16, 35.64], [-7.8, 0.17, 33.36], [-9.37, 5.19, 33.32], [-9.37, 4.95, 31.01], [-8.06, 0.16, 30.3], [-4.67, 0.16, 47.03], [-6.23, 5.14, 47.06], [-3.1, 1.82, 44.76], [-4.66, 0.16, 44.75], [-4.67, 0.16, 42.47], [-3.11, 5.14, 42.47], [-6.24, 5.14, 40.19], [-4.67, 0.16, 40.19], [-4.67, 0.16, 37.92], [-6.24, 1.82, 37.92], [-6.23, 5.15, 35.61], [-4.67, 0.16, 35.63], [-4.67, 0.18, 33.33], [-6.24, 5.21, 33.28], [-6.26, 5.01, 30.84], [-4.68, 0.06, 30.26], [-1.54, 3.48, 47.03], [-3.1, 1.82, 47.06], [-9.36, 5.14, 44.76], [-1.53, 3.48, 44.75], [-1.54, 3.48, 42.47], [-9.36, 1.82, 42.47], [-3.11, 1.82, 40.19], [-1.54, 3.48, 40.19], [-1.54, 3.48, 37.92], [-3.11, 5.14, 37.92], [-3.11, 1.81, 35.63], [-1.55, 3.48, 35.64], [-1.58, 3.47, 33.39], [-3.1, 1.76, 33.34], [-3.06, 2.02, 30.53], [-1.58, 3.47, 31.26], [-7.8, 3.48, 47.03], [-9.36, 1.82, 47.06], [-6.23, 5.14, 44.76], [-7.79, 3.48, 44.75], [-7.8, 3.48, 42.47], [-6.24, 1.82, 42.47], [-9.36, 1.82, 40.19], [-7.8, 3.48, 40.19], [-7.8, 3.48, 37.92], [-9.36, 5.14, 37.92], [-9.37, 1.82, 35.63], [-7.8, 3.48, 35.64], [-7.76, 3.47, 33.39], [-9.37, 1.77, 33.33], [-9.37, 1.97, 31.03], [-7.77, 3.47, 31.26], [-4.67, 3.48, 47.03], [-6.23, 1.82, 47.06], [-3.1, 5.14, 44.76], [-4.66, 3.48, 44.75], [-4.67, 3.48, 42.47], [-3.11, 1.82, 42.47], [-6.24, 1.82, 40.19], [-4.67, 3.48, 40.19], [-4.67, 3.48, 37.92], [-6.24, 5.14, 37.92], [-6.23, 1.81, 35.62], [-4.67, 3.48, 35.62], [-4.67, 3.45, 33.33], [-6.24, 1.76, 33.33], [-6.28, 2.01, 30.56], [-4.67, 3.48, 31.22]], "largest_force_eV_per_A": 0.008}, "notes_on_the_results": {"warnings": ["r²SCAN all but closes HoAuSn's gap, so its edges are less sure."]}, "run_times": ["structure search with the learned potential PET-MAD and D3 (156 atoms): 169 s on 16 vCPUs (AMD EPYC).", "r²SCAN+rVV10 potentials and edges of a bulk crystal in our DFT code, 2 runs (2 to 3 atoms): 4 to 5 s each on 16 vCPUs (AMD EPYC).", "HSE06 band edges of a bulk crystal in our DFT code (3 atoms): 20 s on 16 vCPUs (AMD EPYC).", "HSE06 band edges of a bulk crystal in our DFT code (2 atoms): 6 s on 16 vCPUs (AMD EPYC).", "r²SCAN+rVV10 relaxation of a slab in our DFT code (156 atoms): 4,771 s on 16 vCPUs (Intel Xeon).", "r²SCAN+rVV10 relaxation of a slab in our DFT code, 3 runs (60 to 156 atoms): 131 to 739 s each on 16 vCPUs (AMD EPYC, Intel Xeon).", "r²SCAN+rVV10 single point of a slab in our DFT code, 3 runs (60 to 156 atoms): 92 to 252 s each on 16 vCPUs (Intel Xeon)."]}